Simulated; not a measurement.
{"subject": "Diffusion of O as an interstitial along the coincidence interface of RuAl(110) with N-terminated TiN(111)", "series": ["Interstitials diffusing along the coincidence interface of RuAl(110) with N-terminated TiN(111), in which the moving element changes", "Diffusion of O as an interstitial along interfaces of RuAl (CsCl type), in which the liner or cap changes"], "method": "Plane-wave PAW r²SCAN, at a cutoff of 540 eV, with no spin–orbit coupling, zero-point energy, tunnelling or entropy. The periodic cell has 303 sites and one defect, 8.9 Å from its images. Its size is fixed, as are the atoms at its second interface, 12.1 Å away through the RuAl and 8.9 Å on the other side. The perfect crystal's cell has 128 sites, and meshes that are about as dense. A learned potential proposed the defect's forms and the hops between them, some of several atoms at once, from 4.5 Å into the RuAl, where heights are negative, to 1.0 Å beyond the interface. The guest wasn't tried on the sites of the TiN or inside that, where it may lie lower. An optimiser of ours then relaxed on r²SCAN's forces the forms that might be lowest, and the forms and saddles of the lowest routes, aiming at 0.03 eV/Å, on 3 k-points and with a Gaussian smearing of 0.25 eV. Those runs had no spin. Hops in which atoms pass from site to site in a ring round the cell, or that take an antisite about half its width from the rest of the defect, were left out. Each relaxed hop was traced from end to end, in steps that move no atom by more than about 1 Å, so a short one may have no points but its ends and its top. No frequencies were calculated. Each energy is a single point on 18 k-points, with a search for lower electronic states, extrapolated from a smearing of 0.15 eV. There the program solves a few k-points and interpolates to the rest, and the search's trials take a coarser mesh. The other methods are such single points on r²SCAN's deciding structures, on 18 k-points, scaled to their own volume of RuAl: PBEsol (510 eV, lengths × 0.9975) and RPBE (510 eV, lengths × 1.0131). Lengths, charges and moments are r²SCAN's. A route is a chain of hops that carries O on without end, at least partly along the named direction, and its migration barrier is its highest point over that defect's lowest form. Each migration barrier counts from the lowest state in its own cell, so where the interface binds the mover it can have a higher one than the crystal and still carry more.", "known_errors": "In random cases without a gap, a second search, twice as hard and on another potential, changed the easiest direction's value by 0.03 eV on average (2% of the mean value), and by over 0.1 eV in 4 of 32, and the other direction's by 0.02 eV on average (1% of the mean value), and by over 0.1 eV in 3 of 32. In tests, mostly of metals' grain boundaries, a new search in a cell of about twice the area changed the easiest direction's value by 0.15 eV on average (8% of the mean value), and by over 0.1 eV in 7 of 12, and the other direction's by 0.13 eV on average (6% of the mean value), and by over 0.1 eV in 3 of 11. One ordered boundary or interface at 0 K isn't a real one, which is more disordered and has many routes.", "lab_check": "This sort missed its lab check, of activation energies along wires' interfaces. Differences between liners or caps were off by 0.39 eV, or 128% of their measured size. Real liners and caps are often amorphous, and ours are crystals.", "clean_interface": {"method": "r²SCAN", "surface_cells_of_wire_and_partner": [13, 21], "angle_between_their_shortest_lattice_vectors_deg": 11.3, "wire_strain_percent": 0, "partner_principal_strains_percent": [1.7, -1.2], "wire_thickness_A": 12.1, "partner_thickness_A": 8.9, "wire_atoms_in_a_full_layer": 26, "wire_atoms_added_at_the_interface": 0, "wires_outer_layers": [{"atoms": 26, "spacing_from_the_partners_first_layer_A": 1.68}], "pairs_across_the_interface": {"Al-N": {"shortest_A": 1.88, "within_2.3_A": {"pairs_per_nm2": 9.2, "mean_A": 2.01}}, "Al-Ti": {"shortest_A": 2.77, "within_3.37_A": {"pairs_per_nm2": 12.8, "mean_A": 3.13}}, "Ru-N": {"shortest_A": 1.94, "within_2.6_A": {"pairs_per_nm2": 14.1, "mean_A": 2.15}}, "Ru-Ti": {"shortest_A": 2.65, "within_3.67_A": {"pairs_per_nm2": 20.2, "mean_A": 3.22}}}, "work_of_separation_J_m2": 2.64, "work_of_parting_one_layer_within_the_wire_J_m2": 4.56, "found_by": "learned potentials' searches over translations and the number of the wire's formula units, with the lowest forms relaxed in r²SCAN. The orientation and termination were chosen, and the interface was kept sharp."}, "doubts": ["Some of these results are doubtful; see the notes after them."], "in_the_perfect_crystal": [{"defect": "O as an interstitial", "searched": {"PET-MAD": {"starts": 19, "forms": 1, "paths": 5}, "r²SCAN": {"forms": 1, "paths": 1}}, "forms": [{"form": "A", "O": {"neighbours_A": {"Al": [1.81, 1.81], "Ru": [2.15, 2.15, 2.15, 2.16]}, "next_atom_beyond_those_A": 3.37, "Voronoi_volume_A3": 8.4, "Bader_charge_e": -1.45}, "over_the_lowest_form_eV": {"r²SCAN": 0.0}}], "main_hops": [{"hop": 1, "between_forms": ["A", "A"], "atoms_that_move_A": [["O", 2.11]], "O_at_the_top": {"neighbours_A": {"Al": [1.81, 2.12, 2.14], "Ru": [2.0, 2.0]}, "next_atom_beyond_those_A": 2.66, "Voronoi_volume_A3": 9.1, "Bader_charge_e": -1.52, "moment_muB": 0.0}, "top_over_its_two_ends_eV": {"r²SCAN": [1.6, 1.6]}, "top_over_the_lowest_form_eV": {"r²SCAN": 1.6}}], "lowest_route_in_any_direction": {"hops_in_a_repeat": 2, "repeat_A": 2.98, "highest_hop": 1, "migration_barrier_eV": {"r²SCAN": 1.6, "PBEsol": 1.38, "RPBE": 1.26}}}], "at_the_interface": [{"defect": "O as an interstitial", "searched": {"PET-MAD": {"starts": 224, "forms": 140, "paths": 430}, "r²SCAN": {"forms": 18, "paths": 10, "further_tops_looked_at": 8}}, "forms": [{"form": "A", "O": {"height_A": -1.01, "neighbours_A": {"Al": [1.77, 1.77], "Ru": [2.03, 2.16, 2.17]}, "next_atom_beyond_those_A": 2.56, "Voronoi_volume_A3": 8.8, "Bader_charge_e": -1.45}, "over_the_lowest_form_eV": {"r²SCAN": 0.0}}, {"form": "B", "O": {"height_A": -1.0, "neighbours_A": {"Al": [1.77, 1.77], "Ru": [2.03, 2.16, 2.18]}, "next_atom_beyond_those_A": 2.58, "Voronoi_volume_A3": 8.8, "Bader_charge_e": -1.45}, "over_the_lowest_form_eV": {"r²SCAN": 0.06}}, {"form": "C", "O": {"height_A": -1.65, "neighbours_A": {"Al": [1.82, 1.84]}, "next_atom_beyond_those_A": 2.1, "Voronoi_volume_A3": 9.1, "Bader_charge_e": -1.48}, "over_the_lowest_form_eV": {"r²SCAN": 0.48}}, {"form": "D", "O": {"height_A": -1.11, "neighbours_A": {"Al": [1.78, 1.81], "Ru": [1.99, 2.09]}, "next_atom_beyond_those_A": 2.52, "Voronoi_volume_A3": 9.1, "Bader_charge_e": -1.49}, "atoms_between_sites": ["O", "Ru"], "over_the_lowest_form_eV": {"r²SCAN": 0.91}}, {"form": "E", "O": {"height_A": -1.37, "neighbours_A": {"Al": [1.81, 1.89], "Ru": [2.02, 2.25, 2.32]}, "next_atom_beyond_those_A": 2.66, "Voronoi_volume_A3": 9.7, "Bader_charge_e": -1.44}, "atoms_between_sites": ["O", "Ru"], "host_atoms_well_off_their_sites": 1, "over_the_lowest_form_eV": {"r²SCAN": 0.94}}, {"form": "F", "O": {"height_A": -1.3, "neighbours_A": {"Al": [1.83, 1.9], "Ru": [2.09, 2.27]}, "next_atom_beyond_those_A": 2.57, "Voronoi_volume_A3": 10.2, "Bader_charge_e": -1.49}, "atoms_between_sites": ["O", "Ru"], "host_atoms_well_off_their_sites": 1, "over_the_lowest_form_eV": {"r²SCAN": 1.16}}, {"form": "G", "O": {"height_A": -1.45, "neighbours_A": {"Al": [1.78, 1.85], "Ru": [2.01, 2.25, 2.31]}, "next_atom_beyond_those_A": 2.6, "Voronoi_volume_A3": 9.5, "Bader_charge_e": -1.46}, "atoms_between_sites": ["O", "Ru"], "over_the_lowest_form_eV": {"r²SCAN": 1.25}}], "main_hops": [{"hop": 1, "between_forms": ["D", "G"], "atoms_that_move_A": [["O", 1.35]], "O_at_the_top": {"height_A": -1.41, "neighbours_A": {"Al": [1.77, 2.0, 2.33], "Ru": [1.98, 2.11]}, "next_atom_beyond_those_A": 2.6, "Voronoi_volume_A3": 9.4, "Bader_charge_e": -1.52}, "top_over_its_two_ends_eV": {"r²SCAN": [0.49, 0.16]}, "top_over_the_lowest_form_eV": {"r²SCAN": 1.41}}, {"hop": 2, "between_forms": ["G", "E"], "atoms_that_move_A": [["O", 1.43]], "O_at_the_top": {"height_A": -1.27, "neighbours_A": {"Al": [1.81, 1.84], "Ru": [2.03, 2.05]}, "next_atom_beyond_those_A": 2.48, "Voronoi_volume_A3": 9.3, "Bader_charge_e": -1.47}, "top_over_its_two_ends_eV": {"r²SCAN": [0.18, 0.49]}, "top_over_the_lowest_form_eV": {"r²SCAN": 1.43}}, {"hop": 3, "between_forms": ["C", "F"], "atoms_that_move_A": [["Ru", 1.2], ["O", 1.14]], "O_at_the_top": {"height_A": -1.4, "neighbours_A": {"Al": [1.81, 1.88], "Ru": [2.0, 2.21]}, "next_atom_beyond_those_A": 2.73, "Voronoi_volume_A3": 10.1, "Bader_charge_e": -1.45}, "top_over_its_two_ends_eV": {"r²SCAN": [0.97, 0.29]}, "top_over_the_lowest_form_eV": {"r²SCAN": 1.45}}, {"hop": 4, "between_forms": ["A", "E"], "atoms_that_move_A": [["O", 1.76], ["Ru", 0.83]], "O_at_the_top": {"height_A": -1.22, "neighbours_A": {"Al": [1.76, 1.93], "Ru": [2.0, 2.07]}, "next_atom_beyond_those_A": 2.62, "Voronoi_volume_A3": 10.0, "Bader_charge_e": -1.45}, "top_over_its_two_ends_eV": {"r²SCAN": [1.75, 0.81]}, "top_over_the_lowest_form_eV": {"r²SCAN": 1.75}}], "lowest_route_along_[001]": {"hops_in_a_repeat": 10, "repeat_A": {"[001]": 2.98, "[1-10]": 8.44}, "highest_hop": 4, "migration_barrier_eV": {"r²SCAN": 1.75, "PBEsol": 1.41, "RPBE": 1.52}}, "lowest_route_along_[1-10]": {"hops_in_a_repeat": 10, "repeat_A": {"[001]": 2.98, "[1-10]": 8.44}, "highest_hop": 4, "migration_barrier_eV": {"r²SCAN": 1.75, "PBEsol": 1.41, "RPBE": 1.52}}}], "result": {"in the perfect crystal": {"migration_barrier_eV": {"r²SCAN": 1.6, "PBEsol": 1.38, "RPBE": 1.26}}, "along [001]": {"migration_barrier_eV": {"r²SCAN": 1.75, "PBEsol": 1.41, "RPBE": 1.52}}, "along [1-10]": {"migration_barrier_eV": {"r²SCAN": 1.75, "PBEsol": 1.41, "RPBE": 1.52}}, "segregation_energy_eV_negative_if_bound": {"r²SCAN": -0.61, "PBEsol": -0.55, "RPBE": -0.64}, "easiest_top_over_the_lowest_state_in_the_perfect_crystal_eV": {"r²SCAN": 1.14, "PBEsol": 0.86, "RPBE": 0.89}, "easiest_direction_less_the_perfect_crystal_eV": {"r²SCAN": 0.16, "PBEsol": 0.03, "RPBE": 0.26}, "agreement": "In r²SCAN and RPBE the migration barrier is higher along the interface. In PBEsol the difference is within 0.05 eV of zero. They span 0.23 eV, or 88% of the largest.", "with_the_segregation_energy_counted": {"about": "That difference plus the segregation energy is the change in the activation energy of the flux that this defect carries, while it's dilute and in equilibrium with the perfect crystal. A strongly bound one soon fills its sites, and then gains less. Another defect may carry more.", "easiest_direction_less_the_perfect_crystal_eV": {"r²SCAN": -0.45, "PBEsol": -0.52, "RPBE": -0.37}, "agreement": "The methods agree on the sign. In r²SCAN, PBEsol and RPBE that flux has a lower activation energy along the interface. They span 0.15 eV, or 29% of the largest."}, "log10_rates": {"about": "The common logarithm of (kT/h) exp(−E/kT), per second, with that migration barrier as E. The prefactor is assumed, and entropies and correlation are left out, so it may be off by a few powers of ten. It's for a defect that is already there.", "at_100_C": {"easiest direction": {"r²SCAN": -10.7, "PBEsol": -6.2, "RPBE": -7.6, "spread": 4.5}, "perfect crystal": {"r²SCAN": -8.7, "PBEsol": -5.7, "RPBE": -4.1, "spread": 4.6}}, "at_400_C": {"easiest direction": {"r²SCAN": 0.0, "PBEsol": 2.6, "RPBE": 1.8, "spread": 2.6}, "perfect crystal": {"r²SCAN": 1.2, "PBEsol": 2.8, "RPBE": 3.7, "spread": 2.5}}}}, "structures": {"of": "O as an interstitial, at the interface, relaxed in r²SCAN", "cell_A": [[-2.9827, 8.4365, 0.0], [-17.8964, -4.2182, 0.0], [0.0428, -0.6317, 20.9972]], "interface_at_z_A": 10.5, "symbols": "Ru Al Ru Al Ru Al Ru Al Ru Al Ru Al Ru Al Ru Al Ru Al Ru Al Ru Al Ru Al Ru Al Ti Ti Ti Ti Ti Ti Ti Ti Ti Ti Ti Ti Ti Ti Ti Ti Ti Ti Ti Ti Ti N N N N N N N N N N N N N N N N N N N N N Ru Al Ru Al Ru Al Ru Al Ru Al Ru Al Ru Al Ru Al Ru Al Ru Al Ru Al Ru Al Ru Al Ru Al Ru Al Ru Al Ru Al Ru Al Ru Al Ru Al Ru Al Ru Al Ru Al Ru Al Ru Al Ru Al Ru Al Ru Al Ru Al Ru Al Ru Al Ru Al Ru Al Ru Al Ru Al Ru Al Ru Al Ru Al Ru Al Ru Al Ru Al Ru Al Ru Al Ru Al Ru Al Ru Al Ru Al Ru Al Ru Al Ru Al Ru Al Ru Al Ru Al Ru Al Ru Al Ru Al Ru Al Ru Al Ru Al Ru Al Ru Al Ru Al Ru Al Ru Al Ru Al N N N N N N N N N N N N N N N N N N N N N Ti Ti Ti Ti Ti Ti Ti Ti Ti Ti Ti Ti Ti Ti Ti Ti Ti Ti Ti Ti Ti N N N N N N N N N N N N N N N N N N N N N Ti Ti Ti Ti Ti Ti Ti Ti Ti Ti Ti Ti Ti Ti Ti Ti Ti Ti Ti Ti Ti N N N N N N N N N N N N N N N N N N N N N O", "lowest_form_A": [[2.6, -5.1, 20.08], [4.07, -2.96, 20.23], [2.6, -0.89, 20.22], [7.05, -7.25, 20.27], [5.61, -5.18, 19.99], [7.02, -2.95, 20.13], [5.53, -0.87, 20.19], [10.07, -7.24, 20.22], [8.58, -5.18, 19.93], [9.94, -2.94, 20.15], [8.48, -0.85, 20.08], [10.05, 1.24, 20.07], [11.48, -5.02, 20.03], [12.95, -2.95, 20.23], [11.48, -0.91, 20.07], [12.98, 1.25, 20.24], [14.46, -5.02, 19.99], [15.9, -2.94, 20.19], [14.42, -0.83, 20.17], [15.91, 1.29, 20.24], [17.39, -5.05, 20.1], [18.9, -2.94, 20.0], [17.35, -0.87, 20.23], [1.04, -3.0, 20.2], [17.5, 3.38, 20.18], [4.07, -7.22, 20.16], [9.65, 1.23, 17.33], [9.64, -6.64, 17.4], [6.63, -6.01, 17.51], [14.61, 2.84, 17.38], [14.6, -4.99, 17.34], [11.64, -4.39, 17.37], [8.69, -3.79, 17.4], [5.67, -3.2, 17.34], [4.65, -8.25, 17.39], [19.56, -3.42, 17.26], [16.62, -2.8, 17.28], [13.67, -2.16, 17.41], [10.69, -1.56, 17.45], [7.67, -1.01, 17.46], [4.68, -0.43, 17.42], [3.65, -5.4, 17.45], [18.61, -0.58, 17.48], [15.66, 0.02, 17.44], [12.64, 0.64, 17.35], [2.67, -2.58, 17.34], [17.58, 2.24, 17.33], [12.95, -5.62, 18.62], [10.05, -4.92, 18.53], [7.0, -4.25, 18.61], [17.94, -3.88, 18.43], [14.98, -3.34, 18.5], [12.02, -2.62, 18.53], [9.03, -2.16, 18.51], [5.99, -1.6, 18.4], [4.98, -6.58, 18.49], [2.0, -6.07, 18.4], [16.96, -1.17, 18.32], [13.97, -0.44, 18.32], [10.95, 0.21, 18.43], [7.99, 0.69, 18.52], [8.03, -7.13, 18.57], [3.89, -3.72, 18.49], [0.98, -3.05, 18.32], [15.96, 1.76, 18.38], [12.97, 2.33, 18.62], [3.01, -0.92, 18.32], [3.0, -8.7, 18.33], [2.5, -2.36, 1.2], [4.01, -0.25, 1.31], [5.47, -6.58, 1.21], [6.97, -4.48, 1.24], [5.51, -2.39, 1.18], [7.02, -0.25, 1.24], [8.5, -6.56, 1.22], [9.95, -4.47, 1.26], [8.47, -2.39, 1.15], [9.96, -0.26, 1.2], [8.5, 1.89, 1.18], [12.97, -4.46, 1.27], [11.43, -2.39, 1.2], [12.9, -0.25, 1.27], [11.42, 1.87, 1.15], [15.91, -4.45, 1.27], [14.42, -2.36, 1.22], [15.89, -0.24, 1.34], [14.4, 1.87, 1.24], [18.85, -4.46, 1.25], [17.42, -2.33, 1.18], [18.94, -0.24, 1.26], [17.4, 1.86, 1.21], [0.98, -0.25, 1.3], [2.46, -6.58, 1.16], [4.0, -4.48, 1.24], [2.49, -0.25, 3.36], [6.98, -6.59, 3.33], [5.47, -4.48, 3.32], [6.98, -2.37, 3.31], [5.5, -0.26, 3.34], [9.98, -6.59, 3.33], [8.46, -4.48, 3.33], [9.94, -2.37, 3.32], [8.48, -0.27, 3.31], [9.97, 1.85, 3.31], [11.46, -4.47, 3.34], [12.95, -2.36, 3.33], [11.43, -0.26, 3.33], [12.91, 1.85, 3.33], [14.44, -4.47, 3.34], [15.93, -2.36, 3.33], [14.41, -0.26, 3.37], [15.92, 1.85, 3.34], [17.4, -4.47, 3.35], [18.89, -2.36, 3.32], [17.42, -0.26, 3.36], [1.0, -2.36, 3.33], [17.38, 3.97, 3.35], [3.95, -6.58, 3.31], [2.5, -4.47, 3.34], [3.99, -2.36, 3.31], [5.45, -6.6, 5.4], [6.92, -4.49, 5.42], [5.46, -2.37, 5.42], [6.99, -0.27, 5.45], [8.48, -6.58, 5.44], [10.0, -4.48, 5.42], [8.45, -2.39, 5.44], [9.95, -0.28, 5.45], [11.47, -6.6, 5.42], [12.97, -4.47, 5.46], [11.47, -2.36, 5.41], [12.94, -0.26, 5.45], [11.44, 1.85, 5.44], [15.92, -4.48, 5.46], [14.45, -2.37, 5.46], [15.93, -0.26, 5.47], [14.42, 1.85, 5.44], [18.87, -4.47, 5.46], [17.4, -2.36, 5.48], [18.89, -0.25, 5.47], [17.4, 1.85, 5.45], [0.98, -0.26, 5.45], [2.47, -6.58, 5.44], [3.97, -4.48, 5.46], [2.5, -2.37, 5.45], [4.0, -0.25, 5.46], [5.46, -4.47, 7.57], [6.88, -2.36, 7.51], [5.5, -0.24, 7.62], [10.06, -6.61, 7.5], [8.47, -4.49, 7.46], [10.02, -2.38, 7.44], [8.46, -0.3, 7.6], [9.97, 1.83, 7.51], [11.48, -4.5, 7.55], [12.98, -2.37, 7.51], [11.46, -0.26, 7.58], [12.91, 1.84, 7.52], [14.47, -4.5, 7.63], [15.92, -2.37, 7.59], [14.45, -0.23, 7.58], [15.92, 1.84, 7.53], [17.38, -4.51, 7.61], [18.86, -2.37, 7.55], [17.41, -0.24, 7.64], [1.0, -2.36, 7.54], [20.35, -4.51, 7.56], [3.95, -6.59, 7.48], [2.46, -4.45, 7.61], [3.96, -2.36, 7.54], [2.49, -0.27, 7.56], [6.91, -6.59, 7.44], [5.37, -2.36, 9.71], [7.02, -0.31, 9.8], [8.4, -6.69, 9.47], [10.24, -4.58, 9.71], [8.54, -2.36, 9.5], [10.01, -0.35, 9.62], [11.54, -6.66, 9.68], [12.99, -4.5, 9.55], [11.53, -2.43, 9.62], [12.98, -0.3, 9.56], [11.46, 1.76, 9.81], [15.88, -4.5, 9.72], [14.45, -2.35, 9.72], [15.98, -0.31, 9.64], [14.44, 1.76, 9.77], [18.83, -4.45, 9.58], [17.44, -2.4, 9.72], [18.9, -0.3, 9.68], [17.33, 1.92, 9.86], [0.95, -0.23, 9.52], [2.49, -6.62, 9.61], [3.93, -4.51, 9.57], [2.4, -2.28, 9.81], [3.92, -0.24, 9.62], [5.4, -6.59, 9.58], [6.72, -4.47, 9.72], [8.04, -7.12, 11.45], [5.0, -6.52, 11.49], [2.02, -5.84, 11.38], [12.95, -5.57, 11.18], [10.0, -4.93, 11.55], [6.99, -4.38, 11.57], [4.13, -3.71, 11.29], [18.91, 1.02, 11.18], [17.93, -3.92, 11.28], [14.97, -3.44, 11.37], [11.95, -2.78, 11.49], [8.95, -2.07, 11.48], [6.01, -1.36, 11.39], [3.03, -0.86, 11.3], [20.87, -4.53, 11.23], [16.88, -1.08, 11.29], [13.91, -0.61, 11.26], [10.93, 0.11, 11.3], [7.98, 0.66, 11.38], [15.87, 1.7, 11.27], [12.97, 2.4, 11.17], [6.35, 0.21, 12.52], [6.37, -7.61, 12.38], [3.34, -7.02, 12.38], [11.32, 1.75, 12.46], [11.32, -6.07, 12.42], [8.35, -5.44, 12.49], [5.33, -4.86, 12.5], [2.33, -4.24, 12.46], [16.27, 3.41, 12.4], [16.26, -4.46, 12.46], [13.28, -3.86, 12.44], [10.27, -3.22, 12.4], [7.3, -2.62, 12.31], [4.36, -2.03, 12.35], [1.39, -1.43, 12.29], [18.24, -2.22, 12.34], [15.23, -1.67, 12.35], [12.26, -1.06, 12.38], [9.29, -0.43, 12.52], [17.23, 0.56, 12.39], [14.28, 1.16, 12.43], [9.66, -6.59, 13.77], [6.67, -6.02, 13.76], [3.67, -5.39, 13.7], [14.6, -5.01, 13.69], [11.65, -4.4, 13.74], [8.65, -3.78, 13.76], [5.67, -3.16, 13.72], [2.68, -2.55, 13.63], [19.57, -3.37, 13.64], [16.6, -2.78, 13.66], [13.62, -2.19, 13.68], [10.64, -1.58, 13.73], [7.66, -0.99, 13.74], [4.67, -0.37, 13.73], [4.66, -8.22, 13.67], [18.58, -0.56, 13.65], [15.6, 0.01, 13.64], [12.63, 0.62, 13.65], [9.65, 1.25, 13.7], [17.59, 2.24, 13.61], [14.6, 2.82, 13.64], [8.01, 0.72, 14.96], [7.98, -7.12, 14.98], [4.99, -6.52, 14.94], [12.95, 2.31, 14.89], [12.98, -5.54, 14.92], [10.02, -4.94, 14.95], [7.0, -4.34, 14.96], [4.0, -3.71, 14.91], [3.01, -8.76, 14.82], [17.91, -3.95, 14.84], [14.94, -3.34, 14.89], [11.98, -2.71, 14.94], [8.97, -2.12, 14.95], [6.01, -1.51, 14.93], [3.02, -0.92, 14.86], [2.0, -5.92, 14.87], [16.94, -1.1, 14.86], [13.95, -0.51, 14.87], [10.99, 0.11, 14.91], [1.01, -3.09, 14.86], [15.9, 1.71, 14.87], [11.32, -6.05, 16.16], [8.32, -5.47, 16.2], [5.33, -4.89, 16.17], [16.26, -4.47, 16.1], [13.29, -3.84, 16.15], [10.32, -3.24, 16.16], [7.33, -2.67, 16.15], [4.33, -2.05, 16.11], [3.34, -7.07, 16.06], [18.25, -2.24, 16.05], [15.28, -1.64, 16.08], [12.3, -1.03, 16.12], [9.32, -0.45, 16.14], [6.35, 0.15, 16.16], [6.34, -7.65, 16.13], [2.34, -4.27, 16.1], [17.26, 0.56, 16.06], [14.29, 1.18, 16.08], [11.32, 1.78, 16.11], [1.35, -1.42, 16.05], [19.24, -5.07, 16.05], [8.48, -4.53, 9.49]], "top_of_the_easiest_route_A": [[2.6, -5.1, 20.08], [4.07, -2.96, 20.23], [2.6, -0.89, 20.22], [7.05, -7.25, 20.27], [5.61, -5.18, 19.99], [7.02, -2.95, 20.13], [5.53, -0.87, 20.19], [10.07, -7.24, 20.22], [8.58, -5.18, 19.93], [9.94, -2.94, 20.15], [8.48, -0.85, 20.08], [10.05, 1.24, 20.07], [11.48, -5.02, 20.03], [12.95, -2.95, 20.23], [11.48, -0.91, 20.07], [12.98, 1.25, 20.24], [14.46, -5.02, 19.99], [15.9, -2.94, 20.19], [14.42, -0.83, 20.17], [15.91, 1.29, 20.24], [17.39, -5.05, 20.1], [18.9, -2.94, 20.0], [17.35, -0.87, 20.23], [1.04, -3.0, 20.2], [17.5, 3.38, 20.18], [4.07, -7.22, 20.16], [9.65, 1.23, 17.33], [9.64, -6.64, 17.4], [6.63, -6.01, 17.51], [14.61, 2.84, 17.38], [14.6, -4.99, 17.34], [11.64, -4.39, 17.37], [8.69, -3.79, 17.4], [5.67, -3.2, 17.34], [4.65, -8.25, 17.39], [19.56, -3.42, 17.26], [16.62, -2.8, 17.28], [13.67, -2.16, 17.41], [10.69, -1.56, 17.45], [7.67, -1.01, 17.46], [4.68, -0.43, 17.42], [3.65, -5.4, 17.45], [18.61, -0.58, 17.48], [15.66, 0.02, 17.44], [12.64, 0.64, 17.35], [2.67, -2.58, 17.34], [17.58, 2.24, 17.33], [12.95, -5.62, 18.62], [10.05, -4.92, 18.53], [7.0, -4.25, 18.61], [17.94, -3.88, 18.43], [14.98, -3.34, 18.5], [12.02, -2.62, 18.53], [9.03, -2.16, 18.51], [5.99, -1.6, 18.4], [4.98, -6.58, 18.49], [2.0, -6.07, 18.4], [16.96, -1.17, 18.32], [13.97, -0.44, 18.32], [10.95, 0.21, 18.43], [7.99, 0.69, 18.52], [8.03, -7.13, 18.57], [3.89, -3.72, 18.49], [0.98, -3.05, 18.32], [15.96, 1.76, 18.38], [12.97, 2.33, 18.62], [3.01, -0.92, 18.32], [3.0, -8.7, 18.33], [2.5, -2.37, 1.2], [4.01, -0.26, 1.31], [5.46, -6.6, 1.21], [6.96, -4.5, 1.23], [5.51, -2.4, 1.17], [7.02, -0.27, 1.25], [8.49, -6.58, 1.23], [9.94, -4.49, 1.26], [8.46, -2.4, 1.16], [9.95, -0.28, 1.21], [8.49, 1.87, 1.18], [12.96, -4.48, 1.27], [11.42, -2.41, 1.21], [12.89, -0.27, 1.28], [11.41, 1.85, 1.16], [15.9, -4.47, 1.27], [14.41, -2.37, 1.22], [15.87, -0.26, 1.34], [14.39, 1.85, 1.25], [18.84, -4.48, 1.25], [17.41, -2.35, 1.18], [18.93, -0.25, 1.26], [17.39, 1.84, 1.21], [0.96, -0.27, 1.3], [2.45, -6.6, 1.16], [3.99, -4.49, 1.23], [2.47, -0.28, 3.35], [6.96, -6.62, 3.33], [5.44, -4.51, 3.3], [6.97, -2.4, 3.32], [5.49, -0.29, 3.35], [9.98, -6.62, 3.33], [8.45, -4.51, 3.32], [9.93, -2.41, 3.33], [8.46, -0.31, 3.33], [9.95, 1.81, 3.33], [11.45, -4.52, 3.34], [12.92, -2.4, 3.34], [11.41, -0.3, 3.35], [12.88, 1.82, 3.34], [14.41, -4.5, 3.35], [15.91, -2.39, 3.33], [14.38, -0.29, 3.38], [15.89, 1.82, 3.34], [17.38, -4.5, 3.35], [18.86, -2.39, 3.32], [17.4, -0.28, 3.36], [0.98, -2.38, 3.32], [17.36, 3.94, 3.34], [3.92, -6.61, 3.3], [2.47, -4.5, 3.33], [3.97, -2.39, 3.3], [5.42, -6.64, 5.39], [6.89, -4.54, 5.39], [5.42, -2.41, 5.41], [6.98, -0.34, 5.49], [8.48, -6.65, 5.44], [9.99, -4.54, 5.38], [8.43, -2.45, 5.47], [9.91, -0.34, 5.51], [11.44, -6.68, 5.46], [12.94, -4.53, 5.46], [11.43, -2.41, 5.44], [12.88, -0.31, 5.49], [11.41, 1.79, 5.46], [15.89, -4.53, 5.46], [14.42, -2.41, 5.45], [15.9, -0.3, 5.47], [14.38, 1.8, 5.44], [18.84, -4.52, 5.45], [17.37, -2.4, 5.47], [18.86, -0.3, 5.47], [17.37, 1.81, 5.44], [0.94, -0.3, 5.43], [2.44, -6.62, 5.44], [3.93, -4.52, 5.44], [2.45, -2.41, 5.43], [3.96, -0.3, 5.44], [5.41, -4.53, 7.56], [6.84, -2.44, 7.49], [5.43, -0.33, 7.56], [10.01, -6.71, 7.57], [8.45, -4.65, 7.36], [9.95, -2.47, 7.52], [8.4, -0.44, 7.76], [9.94, 1.74, 7.54], [11.44, -4.57, 7.55], [12.97, -2.44, 7.49], [11.38, -0.36, 7.67], [12.87, 1.76, 7.53], [14.44, -4.56, 7.62], [15.89, -2.42, 7.58], [14.42, -0.29, 7.59], [15.88, 1.79, 7.53], [17.34, -4.56, 7.61], [18.82, -2.42, 7.56], [17.37, -0.28, 7.63], [0.96, -2.41, 7.52], [20.31, -4.55, 7.55], [3.9, -6.64, 7.47], [2.41, -4.5, 7.61], [3.89, -2.41, 7.51], [2.43, -0.31, 7.53], [6.9, -6.67, 7.43], [5.14, -2.45, 9.72], [6.84, -0.11, 9.78], [8.31, -6.68, 9.53], [10.15, -4.71, 9.66], [7.65, -2.33, 10.04], [9.89, -0.6, 9.82], [11.55, -6.73, 9.69], [12.97, -4.6, 9.53], [11.61, -2.52, 9.62], [12.95, -0.34, 9.58], [11.42, 1.7, 9.83], [15.85, -4.56, 9.71], [14.43, -2.41, 9.71], [15.94, -0.36, 9.64], [14.42, 1.71, 9.77], [18.79, -4.5, 9.58], [17.4, -2.44, 9.72], [18.86, -0.35, 9.68], [17.29, 1.86, 9.84], [0.91, -0.27, 9.51], [2.46, -6.66, 9.62], [3.88, -4.6, 9.56], [2.3, -2.32, 9.78], [3.87, -0.28, 9.56], [5.37, -6.63, 9.56], [6.87, -4.62, 9.55], [8.06, -7.11, 11.48], [5.02, -6.48, 11.47], [2.03, -5.82, 11.38], [12.95, -5.58, 11.2], [9.99, -4.89, 11.51], [7.06, -4.23, 11.42], [4.13, -3.68, 11.25], [18.89, 1.03, 11.18], [17.94, -3.93, 11.28], [14.98, -3.44, 11.38], [11.95, -2.76, 11.49], [9.1, -2.0, 11.42], [6.18, -1.38, 11.25], [3.03, -0.86, 11.28], [20.88, -4.5, 11.23], [16.89, -1.08, 11.29], [13.93, -0.6, 11.26], [10.96, 0.12, 11.32], [8.01, 0.68, 11.43], [15.87, 1.71, 11.27], [12.96, 2.39, 11.16], [6.38, 0.23, 12.54], [6.36, -7.6, 12.35], [3.36, -7.0, 12.37], [11.32, 1.76, 12.47], [11.32, -6.05, 12.43], [8.34, -5.42, 12.43], [5.39, -4.81, 12.43], [2.37, -4.22, 12.43], [16.29, 3.41, 12.4], [16.27, -4.45, 12.46], [13.29, -3.85, 12.42], [10.3, -3.21, 12.44], [7.39, -2.62, 12.59], [4.41, -2.01, 12.33], [1.4, -1.42, 12.28], [18.26, -2.22, 12.33], [15.24, -1.67, 12.35], [12.28, -1.05, 12.4], [9.33, -0.41, 12.57], [17.25, 0.56, 12.4], [14.3, 1.17, 12.44], [9.67, -6.57, 13.76], [6.68, -5.99, 13.72], [3.69, -5.37, 13.68], [14.61, -5.0, 13.69], [11.66, -4.39, 13.75], [8.67, -3.76, 13.77], [5.69, -3.15, 13.7], [2.71, -2.54, 13.61], [19.58, -3.35, 13.64], [16.61, -2.77, 13.65], [13.63, -2.19, 13.68], [10.66, -1.57, 13.75], [7.68, -0.95, 13.78], [4.7, -0.37, 13.69], [4.67, -8.21, 13.65], [18.6, -0.55, 13.64], [15.61, 0.02, 13.64], [12.64, 0.63, 13.66], [9.67, 1.27, 13.72], [17.6, 2.25, 13.61], [14.61, 2.83, 13.65], [8.01, 0.73, 14.96], [7.98, -7.11, 14.96], [5.0, -6.5, 14.91], [12.96, 2.32, 14.9], [12.98, -5.52, 14.91], [10.0, -4.92, 14.94], [7.01, -4.34, 14.96], [4.04, -3.7, 14.88], [3.02, -8.75, 14.82], [17.92, -3.95, 14.84], [14.95, -3.33, 14.89], [11.99, -2.7, 14.94], [9.0, -2.09, 14.99], [6.02, -1.49, 14.94], [3.03, -0.9, 14.84], [2.01, -5.91, 14.86], [16.94, -1.1, 14.86], [13.96, -0.5, 14.88], [11.0, 0.13, 14.93], [1.02, -3.08, 14.85], [15.91, 1.72, 14.87], [11.31, -6.04, 16.16], [8.32, -5.47, 16.2], [5.33, -4.89, 16.16], [16.27, -4.47, 16.1], [13.3, -3.84, 16.15], [10.33, -3.24, 16.17], [7.33, -2.66, 16.16], [4.34, -2.04, 16.1], [3.35, -7.06, 16.05], [18.26, -2.23, 16.05], [15.28, -1.63, 16.08], [12.31, -1.03, 16.13], [9.33, -0.44, 16.16], [6.35, 0.16, 16.16], [6.34, -7.64, 16.12], [2.35, -4.26, 16.09], [17.27, 0.57, 16.05], [14.3, 1.18, 16.08], [11.32, 1.8, 16.12], [1.36, -1.42, 16.05], [19.25, -5.06, 16.05], [8.64, -3.89, 9.28]]}, "notes_on_the_results": {"doubts": ["For O as an interstitial, at the interface: the host can rebuild around it into a structure that is 0.11 eV lower in r²SCAN, at the relaxations' settings. That was set aside, so its forms here are only metastable, and a route through rebuilt ones might have a lower top."]}, "run_times": ["search for forms and paths on the learned potential PET-MAD (304 atoms): 13,527 s on 16 vCPUs (AMD EPYC).", "r²SCAN relaxations of forms, paths and saddles in the DFT code, 34 runs (304 atoms): 277 to 3,086 s each on 16 vCPUs (AMD EPYC, AMD EPYC 9755, Intel Xeon, Intel Xeon 6975P-C).", "search for forms and paths on the learned potential PET-MAD, 8 runs (129 to 304 atoms): 5 to 1,958 s each on 8 vCPUs (AMD EPYC, Intel Xeon).", "r²SCAN single point, with a search for lower electronic states, in the DFT code, 12 runs (303 to 304 atoms): 80 to 144 s each on one H100.", "PBEsol stresses of the perfect crystal, for its lattice, in the DFT code (2 atoms): 5 s on 16 vCPUs (AMD EPYC).", "PBEsol single point, with a search for lower electronic states, in the DFT code, 5 runs (129 to 304 atoms): 25 to 49 s each on one H100.", "RPBE stresses of the perfect crystal, for its lattice, in the DFT code (2 atoms): 5 s on 16 vCPUs (AMD EPYC).", "RPBE single point, with a search for lower electronic states, in the DFT code, 5 runs (129 to 304 atoms): 23 to 54 s each on one H100.", "r²SCAN relaxations of forms, paths and saddles in the DFT code, 2 runs (129 atoms): 318 to 940 s each on 8 vCPUs (AMD EPYC 9755, Intel Xeon).", "r²SCAN single point, with a search for lower electronic states, in the DFT code, 3 runs (128 to 129 atoms): 397 to 878 s each on 16 vCPUs (AMD EPYC, AMD EPYC 9755, Intel Xeon 6975P-C).", "PBEsol single point, with a search for lower electronic states, in the DFT code (128 atoms): 121 s on 16 vCPUs (AMD EPYC).", "RPBE single point, with a search for lower electronic states, in the DFT code (128 atoms): 146 s on 16 vCPUs (AMD EPYC)."]}